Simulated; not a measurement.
{"material": "Fm-3m MnS(100) on Fm-3m SrTe(100)", "family": "junctions of semiconductors and insulators", "design": {"substrate": "SrTe", "film": "MnS", "fit": 1}, "method": "One abrupt interface between two stoichiometric slabs in vacuum, at 0 K, with the film strained to the substrate. Indices are on the axes of each space group's standard setting. Each crystal was relaxed beforehand in r²SCAN+rVV10 in VASP. The learned potential PET-MAD ranked its faces and endings, and with D3 chose the arrangement, and but for magnetic metals and some other magnets set the film's thinning and inner displacements and each slab's far face, which DFT holds as they are. r²SCAN+rVV10 in our DFT code (PAW, 480 eV, dipole correction) relaxed up to 6 Å on each side of the interface, and the same atoms of each slab alone, for up to three pairs of endings. The values are those of the pair with the highest work of separation less the cost of its two cuts, which is the potential's less what the bare slabs gain in DFT. Band edges are those of the unstrained bulk crystals in HSE06, plus any spin–orbit shift from r²SCAN in VASP, lined up by the atoms' potentials in each slab's middle, and followed to the interface along any field there.", "check_against_measurements": {"summary": "The valence offsets were compared with published measurements on 103 pairs, whatever face was measured, and the conduction offsets on 40, many of them derived from measured gaps. They were 0.91 and 0.93 eV off (root mean square). Half of the valence offsets were within 0.38 eV, but 19 missed by over 1 eV, and the worst by 3.9 eV. Sorted afterwards, those with a face that is said to be made neutral by a partly filled plane, or with a warning of a field, did no better than predicting no change, and those with a gap of over 6 eV were about 1.2 eV off. The work and the dipole are unchecked. About a fifth of the library was added after this comparison: most of its magnets, ordered alloys and semimetals, every crystal of over 24 atoms, and those with Pr, Nd or a noble gas.", "properties": {"valence offset": {"bar": "missed, with a mean error in a change of 0.92 eV, against a bar of 0.35 and 1.76 for predicting no change", "least_change_taken_as_resolved": "0.95 eV"}, "conduction offset": {"bar": "missed, with a mean error in a change of 0.70 eV, against a bar of 0.35 and 1.42 for predicting no change", "least_change_taken_as_resolved": "0.95 eV"}}}, "known_limit": "Our DFT code often warns that a k-mesh, which is shifted off Γ, lacks the crystal's symmetry. For 107 bulk crystals with that warning, the HSE06 gaps were within 0.1 eV of VASP's. Its effect on the slabs is untested.", "warnings": ["HSE06 can miss a magnet's gap by over 1 eV. It makes those of iron(III)'s and chromium(III)'s oxides too wide, and those of manganese(II)'s compounds too narrow.", "Nothing tests how far the two crystals would react in time, or whether this interface could be grown. Other faces, endings or oxygen contents can give very different values."], "substrate": {"formula": "SrTe", "space_group": "Fm-3m", "lattice_lengths_A": [6.679, 6.679, 6.679], "face": "(100)", "cells_in_the_ending": 1, "outer_planes_before_relaxing": "SrTe, SrTe at 3.3 Å", "on_the_relaxed_bare_face": "each element's outermost atom lies at a depth of 0.0 Å for Te and 0.1 Å for Sr", "hse06_gap_eV": 2.2, "r2scan_rvv10_gap_without_spin_orbit_coupling_eV": 2.1, "spin_orbit_coupling_included": true, "bare_ionisation_energy_eV": 4.62, "bare_electron_affinity_eV": 2.42}, "film": {"formula": "MnS", "space_group": "Fm-3m", "lattice_lengths_A": [5.145, 5.145, 5.145], "face": "(100)", "cells_in_the_ending": 1, "outer_planes_before_relaxing": "Mn₂S₂, Mn₂S₂ at 2.6 Å", "on_the_relaxed_bare_face": "each element's outermost atom lies at a depth of 0.0 Å for S and 0.2 Å for Mn", "space_group_note": "The group is that without the spins. The cell was relaxed in a magnetic order of lower symmetry.", "note": "The lattice lengths are the unstrained crystal's, and the bare levels the strained film's.", "hse06_gap_eV": 2.82, "r2scan_rvv10_gap_without_spin_orbit_coupling_eV": 1.64, "spin_orbit_coupling_included": false, "bare_ionisation_energy_eV": 5.28, "bare_electron_affinity_eV": 2.46}, "fit": "4 cells of MnS(100) on 5 of SrTe(100), with [010] along [01-3], in 111.5 Å² and 172 atoms; the film is strained by +2.9% and +2.4% in the plane and −1.2% along its normal", "values": {"valence_offset_eV": -0.24, "conduction_offset_eV": 0.39, "work_of_separation_J_per_m2": 0.49, "shortest_distance_across_A": 3.01, "interface_dipole_eV": 0.43, "alignment": "straddling (type I), with the lower conduction edge in SrTe and the higher valence edge in SrTe"}, "standard_errors": {}, "definitions": {"valence_offset_eV": "The film's valence edge less the substrate's.", "conduction_offset_eV": "The film's conduction edge less the substrate's.", "work_of_separation_J_per_m2": "The energy to part the interface into two relaxed slabs, with the film still strained.", "shortest_distance_across_A": "The shortest distance between an atom of the substrate and one of the film.", "interface_dipole_eV": "How far joining raises the film's levels against the substrate's, from where a common vacuum level puts them."}, "search": ["the learned potential PET-MAD, with D3's dispersion, relaxed 32 placings, and has a work of separation of 0.41 J/m² for this one", "SrTe ends, before relaxing and in one cell of its face, in SrTe, SrTe at 3.3 Å", "MnS ends, before relaxing and in one cell of its face, in Mn₂S₂, Mn₂S₂ at 2.6 Å", "the potential has no spin, and was given Mg in place of Mn"], "other_endings": [], "bonding": "shortest distance across 3.01 Å (Mn–Te, the film's atom first); contacts within 1.17 times their covalent radii and 0.7 Å of both atoms' shortest: Mn–Te 2.7 per nm² at 3.01–3.14 Å, S–Sr 4.5 per nm² at 3.03–3.50 Å, Mn–Sr 3.6 per nm² at 3.67–3.71 Å", "magnetism": ["bulk MnS is antiferromagnetic, with 4.3 µB on Mn, which came lowest from 3 collinear starts in VASP's r²SCAN before it was relaxed, by 76 meV for each magnetic atom; longer and non-collinear orders weren't tried, and the real crystal's may differ", "in our DFT code's spheres, which differ from VASP's, its magnetic atoms nearest the interface have 4.1 to 4.4 µB on Mn, against 4.3 µB on Mn at the bare face; inside the slab they have 4.2 to 4.3 µB on Mn", "MnS's cells are counted as magnetic ones, and its slab's moments needn't cancel", "with spins started as in the bulk, the joined cell has 0.0 µB, and its parts 0.0"], "moments_of_the_structures_atoms_bohr_magnetons": [-0.0, -0.0, -0.0, -0.0, -0.0, 0.0, -0.0, -0.0, -0.0, -0.0, -0.0, -0.01, 0.0, -0.0, 0.0, -0.0, 0.0, 0.0, 0.0, 0.0, 0.0, 0.0, -0.0, 0.0, 0.0, -0.0, 0.0, -0.0, 0.0, 0.0, 0.0, 0.0, 0.0, 0.0, 0.0, 0.01, 0.0, -0.0, -0.0, -0.0, 0.0, -0.0, -0.0, 0.0, 0.0, -0.0, 0.0, 0.01, 0.0, -0.0, -0.0, -0.0, -0.0, -0.0, -0.0, -0.0, -0.0, -0.0, -0.0, -0.01, 4.31, 0.02, -4.31, -0.02, 4.34, -0.01, -4.34, 0.01, 4.3, 0.0, -4.3, -0.0, 4.3, 0.0, -4.3, -0.0, 4.31, -0.0, -4.31, 0.0, 4.33, -0.01, -4.28, -0.0, 4.14, -0.02, -4.4, 0.02, 4.31, 0.02, -4.31, -0.02, 4.34, -0.01, -4.34, 0.01, 4.3, 0.0, -4.3, -0.0, 4.3, -0.0, -4.3, 0.0, 4.23, -0.0, -4.23, -0.0, 4.19, 0.01, -4.32, -0.01, 4.35, -0.02, -4.15, 0.01, 4.31, 0.02, -4.31, -0.02, 4.34, -0.01, -4.34, 0.01, 4.3, 0.0, -4.3, -0.0, 4.3, -0.0, -4.3, 0.0, 4.21, -0.0, -4.22, 0.0, 4.31, 0.02, -4.28, -0.01, 4.37, -0.02, -4.13, 0.01, 4.31, 0.02, -4.31, -0.02, 4.34, -0.01, -4.34, 0.01, 4.3, 0.0, -4.3, -0.0, 4.3, 0.0, -4.3, -0.0, 4.31, -0.0, -4.31, 0.0, 4.36, 0.0, -4.32, -0.0, 4.17, -0.02, -4.38, 0.02], "structure": {"cell_A": [[4.723, 9.446, 0.0], [-9.446, 4.723, 0.0], [0.0, 0.0, 50.4]], "symbols": "Sr Te Sr Te Sr Te Sr Te Sr Te Sr Te Sr Te Sr Te Sr Te Sr Te Sr Te Sr Te Sr Te Sr Te Sr Te Sr Te Sr Te Sr Te Sr Te Sr Te Sr Te Sr Te Sr Te Sr Te Sr Te Sr Te Sr Te Sr Te Sr Te Sr Te Mn S Mn S Mn S Mn S Mn S Mn S Mn S Mn S Mn S Mn S Mn S Mn S Mn S Mn S Mn S Mn S Mn S Mn S Mn S Mn S Mn S Mn S Mn S Mn S Mn S Mn S Mn S Mn S Mn S Mn S Mn S Mn S Mn S Mn S Mn S Mn S Mn S Mn S Mn S Mn S Mn S Mn S Mn S Mn S Mn S Mn S Mn S Mn S Mn S Mn S Mn S Mn S Mn S Mn S Mn S Mn S", "substrate_atoms": 60, "positions_from_the_learned_potential_A": [[-2.36, 7.09, 7.65], [-4.72, 4.73, 7.53], [-4.72, 4.73, 10.87], [-2.36, 7.09, 10.91], [-2.36, 7.08, 14.22], [-4.72, 4.72, 14.22], [-4.72, 4.72, 17.56], [-2.36, 7.08, 17.56], [-2.39, 7.06, 20.91], [-4.73, 4.71, 20.88], [-4.68, 4.63, 24.24], [-2.46, 6.99, 24.2], [-2.36, 11.81, 7.65], [-4.72, 9.45, 7.53], [-4.72, 9.45, 10.87], [-2.36, 11.81, 10.91], [-2.36, 11.81, 14.22], [-4.72, 9.45, 14.22], [-4.72, 9.45, 17.56], [-2.36, 11.81, 17.56], [-2.36, 11.8, 20.87], [-4.74, 9.45, 20.88], [-4.82, 9.52, 24.2], [-2.36, 11.79, 24.09], [-7.08, 7.09, 7.65], [-9.44, 4.73, 7.53], [-9.44, 4.73, 10.87], [-7.08, 7.09, 10.91], [-7.08, 7.08, 14.22], [-9.45, 4.72, 14.22], [0.0, 0.0, 17.56], [-7.08, 7.08, 17.56], [-7.09, 7.09, 20.92], [-9.45, 4.72, 20.88], [-9.36, 4.78, 24.22], [-7.07, 7.18, 24.21], [2.37, 7.09, 7.65], [0.0, 4.73, 7.53], [0.01, 4.73, 10.87], [2.36, 7.09, 10.91], [2.36, 7.08, 14.22], [0.0, 4.72, 14.22], [0.0, 4.72, 17.56], [2.36, 7.08, 17.56], [2.33, 7.09, 20.91], [-0.02, 4.72, 20.84], [-0.04, 4.73, 24.17], [2.26, 7.12, 24.19], [-2.36, 2.36, 7.65], [0.0, 9.45, 7.53], [0.01, 9.45, 10.87], [-2.36, 2.37, 10.91], [-2.36, 2.36, 14.22], [0.0, 9.45, 14.22], [0.0, 9.45, 17.56], [-2.36, 2.36, 17.56], [-2.36, 2.34, 20.91], [-0.02, 9.43, 20.88], [-0.07, 9.36, 24.23], [-2.28, 2.29, 24.21], [-1.43, 2.3, 42.69], [-8.51, 5.84, 42.87], [-7.33, 8.21, 42.7], [2.11, 9.38, 42.87], [-8.52, 5.84, 40.28], [-7.33, 8.2, 40.21], [2.11, 9.39, 40.28], [-1.43, 2.3, 40.21], [-7.34, 8.2, 37.67], [2.11, 9.39, 37.67], [-1.43, 2.3, 37.67], [-8.52, 5.84, 37.67], [2.13, 9.39, 35.13], [-1.42, 2.31, 35.13], [-8.5, 5.85, 35.13], [-7.32, 8.21, 35.13], [-1.4, 2.31, 32.59], [-8.49, 5.85, 32.59], [-7.31, 8.21, 32.59], [2.14, 9.4, 32.59], [-8.55, 5.86, 29.99], [-7.34, 8.18, 29.92], [2.13, 9.41, 30.0], [-1.42, 2.35, 29.9], [-0.27, 10.7, 27.71], [2.11, 9.39, 27.4], [-1.55, 2.31, 27.27], [-8.58, 5.69, 27.3], [-4.97, 12.93, 42.69], [-2.61, 11.74, 42.87], [-6.15, 4.66, 42.7], [-6.16, 10.56, 42.87], [-2.61, 11.75, 40.28], [-6.15, 4.66, 40.21], [-6.15, 10.57, 40.28], [-4.97, 12.92, 40.21], [-6.15, 4.66, 37.67], [-6.15, 10.57, 37.67], [-4.97, 12.93, 37.67], [-2.61, 11.75, 37.67], [-6.14, 10.57, 35.13], [-4.96, 12.93, 35.13], [-2.6, 11.75, 35.13], [-6.14, 4.67, 35.13], [-4.94, 12.94, 32.59], [-2.58, 11.76, 32.59], [-6.12, 4.67, 32.59], [-6.12, 10.58, 32.59], [-2.6, 11.76, 30.11], [-6.14, 4.71, 30.09], [-6.14, 10.5, 30.01], [-4.99, 12.93, 30.11], [1.13, 7.01, 27.39], [-5.97, 10.47, 27.38], [-4.97, 12.83, 27.7], [-2.62, 11.74, 27.64], [-3.79, 9.39, 42.69], [-1.43, 8.2, 42.87], [-0.25, 10.57, 42.7], [-4.97, 7.02, 42.87], [-1.43, 8.2, 40.28], [-0.25, 10.56, 40.21], [-4.97, 7.02, 40.28], [-3.79, 9.38, 40.21], [-0.25, 10.57, 37.67], [-4.97, 7.02, 37.67], [-3.79, 9.39, 37.67], [-1.43, 8.2, 37.67], [-4.96, 7.03, 35.13], [-3.78, 9.39, 35.13], [-1.42, 8.21, 35.13], [-0.24, 10.57, 35.13], [-3.76, 9.4, 32.59], [-1.4, 8.21, 32.59], [-0.22, 10.58, 32.59], [-4.94, 7.03, 32.59], [-1.33, 8.2, 30.01], [-0.18, 10.61, 30.11], [-4.94, 7.02, 30.0], [-3.75, 9.35, 30.13], [-7.27, 8.07, 27.32], [-4.91, 7.03, 27.41], [-3.66, 9.39, 27.74], [-1.31, 8.37, 27.39], [-2.61, 5.84, 42.69], [-0.25, 4.66, 42.87], [0.93, 7.03, 42.7], [-3.79, 3.48, 42.87], [-0.25, 4.66, 40.28], [0.93, 7.02, 40.21], [-3.79, 3.48, 40.28], [-2.61, 5.84, 40.21], [0.93, 7.02, 37.67], [-3.79, 3.48, 37.67], [-2.61, 5.84, 37.67], [-0.25, 4.66, 37.67], [-3.78, 3.49, 35.13], [-2.6, 5.85, 35.13], [-0.24, 4.67, 35.13], [0.94, 7.03, 35.13], [-2.58, 5.85, 32.59], [-0.22, 4.67, 32.59], [0.96, 7.03, 32.59], [-3.76, 3.49, 32.59], [-0.22, 4.66, 29.95], [0.98, 6.99, 29.95], [-3.75, 3.56, 29.99], [-2.54, 5.86, 29.93], [-6.24, 4.63, 27.68], [-3.93, 3.58, 27.31], [-2.53, 6.03, 27.34], [-0.19, 4.69, 27.19]], "relaxed_positions_A": [[-2.36, 7.09, 7.65], [-4.72, 4.73, 7.53], [-4.72, 4.73, 10.87], [-2.36, 7.09, 10.91], [-2.36, 7.08, 14.22], [-4.72, 4.72, 14.22], [-4.72, 4.72, 17.56], [-2.36, 7.08, 17.56], [-2.39, 7.07, 20.91], [-4.73, 4.71, 20.92], [-4.71, 4.63, 24.29], [-2.46, 6.98, 24.27], [-2.36, 11.81, 7.65], [-4.72, 9.45, 7.53], [-4.72, 9.45, 10.87], [-2.36, 11.81, 10.91], [-2.36, 11.81, 14.22], [-4.72, 9.45, 14.22], [-4.72, 9.45, 17.56], [-2.36, 11.81, 17.56], [-2.37, 11.8, 20.86], [-4.74, 9.45, 20.91], [-4.8, 9.52, 24.25], [-2.36, 11.79, 24.12], [-7.08, 7.09, 7.65], [-9.44, 4.73, 7.53], [-9.44, 4.73, 10.87], [-7.08, 7.09, 10.91], [-7.08, 7.08, 14.22], [-9.45, 4.72, 14.22], [0.0, 0.0, 17.56], [-7.08, 7.08, 17.56], [-7.09, 7.09, 20.91], [-9.45, 4.73, 20.91], [-9.36, 4.76, 24.25], [-7.08, 7.19, 24.28], [2.37, 7.09, 7.65], [0.0, 4.73, 7.53], [0.01, 4.73, 10.87], [2.36, 7.09, 10.91], [2.36, 7.08, 14.22], [0.0, 4.72, 14.22], [0.0, 4.72, 17.56], [2.36, 7.08, 17.56], [2.34, 7.09, 20.9], [-0.02, 4.72, 20.87], [-0.04, 4.73, 24.19], [2.26, 7.13, 24.25], [-2.36, 2.36, 7.65], [0.0, 9.45, 7.53], [0.01, 9.45, 10.87], [-2.36, 2.37, 10.91], [-2.36, 2.36, 14.22], [0.0, 9.45, 14.22], [0.0, 9.45, 17.56], [-2.36, 2.36, 17.56], [-2.36, 2.35, 20.91], [-0.02, 9.43, 20.92], [-0.08, 9.38, 24.28], [-2.28, 2.29, 24.29], [-1.45, 2.29, 42.61], [-8.53, 5.83, 42.79], [-7.35, 8.2, 42.62], [2.09, 9.37, 42.79], [-8.53, 5.83, 40.21], [-7.35, 8.19, 40.13], [2.1, 9.38, 40.2], [-1.45, 2.29, 40.13], [-7.35, 8.2, 37.59], [2.09, 9.38, 37.59], [-1.45, 2.29, 37.59], [-8.53, 5.83, 37.59], [2.11, 9.38, 35.05], [-1.43, 2.3, 35.05], [-8.52, 5.84, 35.05], [-7.34, 8.2, 35.05], [-1.42, 2.3, 32.51], [-8.5, 5.84, 32.51], [-7.32, 8.21, 32.51], [2.12, 9.39, 32.51], [-8.6, 5.86, 29.91], [-7.36, 8.16, 29.89], [2.1, 9.41, 29.93], [-1.44, 2.35, 29.86], [-0.2, 10.7, 27.7], [2.11, 9.39, 27.42], [-1.58, 2.33, 27.22], [-8.57, 5.66, 27.33], [-4.99, 12.92, 42.61], [-2.63, 11.74, 42.79], [-6.17, 4.66, 42.62], [-6.17, 10.55, 42.79], [-2.63, 11.74, 40.21], [-6.17, 4.65, 40.13], [-6.17, 10.56, 40.2], [-4.99, 12.92, 40.13], [-6.17, 4.65, 37.59], [-6.17, 10.56, 37.59], [-4.99, 12.92, 37.59], [-2.63, 11.74, 37.59], [-6.16, 10.56, 35.05], [-4.98, 12.92, 35.05], [-2.61, 11.74, 35.05], [-6.16, 4.66, 35.05], [-4.96, 12.93, 32.51], [-2.6, 11.75, 32.51], [-6.14, 4.66, 32.51], [-6.14, 10.57, 32.51], [-2.63, 11.75, 30.06], [-6.16, 4.7, 30.06], [-6.18, 10.48, 29.95], [-5.02, 12.93, 30.07], [1.24, 6.99, 27.34], [-5.92, 10.47, 27.4], [-4.91, 12.83, 27.69], [-2.6, 11.76, 27.64], [-3.81, 9.38, 42.61], [-1.45, 8.19, 42.79], [-0.27, 10.56, 42.62], [-4.99, 7.01, 42.79], [-1.45, 8.2, 40.21], [-0.27, 10.55, 40.13], [-4.99, 7.02, 40.2], [-3.81, 9.37, 40.13], [-0.27, 10.56, 37.59], [-4.99, 7.02, 37.59], [-3.81, 9.38, 37.59], [-1.45, 8.2, 37.59], [-4.98, 7.02, 35.05], [-3.79, 9.38, 35.05], [-1.43, 8.2, 35.05], [-0.25, 10.56, 35.05], [-3.78, 9.39, 32.51], [-1.42, 8.21, 32.51], [-0.24, 10.57, 32.51], [-4.96, 7.03, 32.51], [-1.35, 8.18, 29.95], [-0.2, 10.6, 30.08], [-4.95, 7.0, 29.94], [-3.77, 9.34, 30.09], [-7.24, 8.04, 27.26], [-4.9, 7.02, 27.43], [-3.59, 9.43, 27.73], [-1.32, 8.42, 27.41], [-2.63, 5.84, 42.61], [-0.26, 4.65, 42.79], [0.92, 7.02, 42.62], [-3.81, 3.47, 42.79], [-0.27, 4.65, 40.21], [0.91, 7.01, 40.13], [-3.81, 3.47, 40.2], [-2.63, 5.83, 40.13], [0.91, 7.02, 37.59], [-3.81, 3.47, 37.59], [-2.63, 5.83, 37.59], [-0.27, 4.65, 37.59], [-3.79, 3.48, 35.05], [-2.61, 5.84, 35.05], [-0.25, 4.66, 35.05], [0.93, 7.02, 35.05], [-2.6, 5.84, 32.51], [-0.24, 4.66, 32.51], [0.94, 7.03, 32.51], [-3.78, 3.48, 32.51], [-0.23, 4.66, 29.86], [0.97, 6.99, 29.91], [-3.76, 3.56, 29.91], [-2.55, 5.86, 29.89], [-6.21, 4.67, 27.68], [-3.95, 3.56, 27.34], [-2.46, 6.11, 27.29], [-0.18, 4.71, 27.22]], "largest_force_eV_per_A": 0.077}, "run_times": ["structure search with the learned potential PET-MAD and D3 (172 atoms): 194 s on 16 vCPUs (AMD EPYC).", "r²SCAN+rVV10 potentials and edges of a bulk crystal in our DFT code, 2 runs (2 to 4 atoms): 7 to 8 s each on 16 vCPUs (AMD EPYC).", "HSE06 band edges of a bulk crystal in our DFT code, 2 runs (2 to 4 atoms): 7 to 10 s each on 16 vCPUs (AMD EPYC, Intel Xeon).", "r²SCAN+rVV10 relaxation of a slab in our DFT code, 3 runs (60 to 172 atoms): 61 to 1,609 s each on 16 vCPUs (AMD EPYC, Intel Xeon).", "r²SCAN+rVV10 single point of a slab in our DFT code, 3 runs (60 to 172 atoms): 18 to 360 s each on 16 vCPUs (AMD EPYC)."]}